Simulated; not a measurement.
{"formula": "WRuIr2", "space_group": "Cmcm", "property": "plasma frequency and Fermi velocity", "method": {"name": "r²SCAN", "program": "The DFT code and BoltzTraP2 26.3.1", "known_error": "In our tests on 28 metals, its plasma frequencies missed the measured ones by 13% in the median and were mostly too high, most of all in the magnets Fe and FeSn, at 1.7 and 2.6 times the measured."}, "notes": ["BoltzTraP2 interpolated the bands from 301 irreducible k-points. The sums over the Fermi surface are at 300 K, without spin–orbit coupling. The plasma frequency is Drude's, unscreened. All electrons are taken to have one mean free path λ, which isn't calculated. Correlations that make electrons heavier are left out."], "caution": "The crystal's structure or ground state is in some doubt; see the notes after the results.", "structure": {"cell": {"a": 5.468, "b": 9.55, "c": 4.373}, "sites": [["W", "4c", 0, 0.1685, 0.25], ["Ru", "4c", 0, 0.6661, 0.25], ["Ir", "8g", 0.2484, 0.4163, 0.25]], "relaxed_in": "r²SCAN", "starting_structure": "a guess, made by putting other elements into another crystal's structure, and relaxing or resizing it with learned potentials"}, "values": {"plasma_frequency_eV": 4.8, "rms_fermi_velocity_1e5_m_per_s": 5.72, "resistivity_times_mean_free_path_1e-16_ohm_m2": 13.2, "lowest_plasma_frequency_eV": 4.64, "highest_plasma_frequency_eV": 5.1, "resistivity_times_mean_free_path_along_best_axis_1e-16_ohm_m2": 11.1, "resistivity_times_mean_free_path_along_worst_axis_1e-16_ohm_m2": 14.6}, "ground_state": {"method": "r²SCAN", "program": "dft", "energy_above_hull_meV_per_atom": 0, "magnetic_order": "none"}, "notes_on_the_results": {"notes": ["The plasma frequency is 5.10 eV along c, 4.64 along a and 4.64 along b, with a root mean square of 4.80. On their own k-mesh, these sums have 0.38 states per eV and atom at the Fermi level.", "The resistivity times λ is 11.1 × 10⁻¹⁶ Ω m² along c, 14.4 along b and 14.6 along a, with a harmonic mean of 13.2.", "The remaining notes are on the crystal's structure and ground state.", "Learned potentials relaxed some other structures of this formula and put them higher, and DFT didn't calculate them, so one may still be lower."]}, "run_times": {"this_property": ["r²SCAN single point with band energies (8 atoms, 441 k-points, bands at 125 k-points): 17 s on 4 vCPUs (AMD EPYC).", "r²SCAN single point with band energies, 2 runs (8 atoms, 441 k-points): 8 s (bands at 301 k-points) and 12 s (bands at 320 k-points) on 16 vCPUs (AMD EPYC).", "BoltzTraP2, band interpolation and Boltzmann transport, 2 runs (8 atoms, 9 bands): 8 s (125 irreducible k-points) and 9 s (301 irreducible k-points) on 4 vCPUs (AMD EPYC).", "Together these used 7.6 vCPU-minutes."]}}